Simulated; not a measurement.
{"formula": "FrCmSe2", "space_group": "R-3m", "property": "orbital make-up of the electronic states", "method": {"name": "r²SCAN+rVV10, with Löwdin's projections of the states", "program": "our DFT code", "known_error": "In our tests on 61 crystals, our DFT code and VASP agreed within 0.05 eV on a centre and 1 point on a share nine times in ten, but another choice of orbitals often changes a share by 10 to 60% of itself, and typically moves a centre by 0.1 eV, or by 0.3 for an early metal's d and 0.7 for a metal's p."}, "notes": ["Our DFT code projects the states on free atoms' orbitals, made orthogonal by Löwdin's method, and our own script averages over energy, so counts and shares are approximate.", "A shell's centre is the mean energy of the middle 80% of its filled states, over all its element's atoms, and its marks are the means around their 10% and 90% points. Its count includes its share of the bonds, so a formally empty shell has one too.", "Energies are from the valence-band top, and states are counted down to −12 eV, or −17 for Cm 6d and Se 4p. A shell may have gaps between its marks, so its centre is a mean and needn't be a level. Weight in a distant band can pull a mark far out, and the centre too.", "In reality the 5f states of Cm are much changed by spin–orbit coupling and by correlation, which are left out, so their figures are only a rough guide.", "The shares of the highest filled and the lowest empty state are means over any states that are degenerate with them. Those within 0.3 eV can differ, since a flatter band nearby can outweigh that state.", "The rest of the states lies in shells that aren't named, such as most elements' outer s, or in no orbital, as between the atoms. Most metals' empty p shells aren't projected on, so their neighbours' counts and shares take in part of that weight.", "The d shell of Cm is wide enough to take in part of the neighbours' states, so its weight in the filled states can be too high.", "These states are calculated without spin–orbit coupling, which would split Se 4p.", "The remaining notes are on the crystal's structure and ground state.", "Nearly all the compounds of Cm and Fr from which the hull is built are copies of like elements' compounds, so a missing competing phase is likelier than usual.", "The gap in r²SCAN+rVV10 is typically 20 to 30% too narrow, by our tests.", "With spin–orbit coupling a gap in r²SCAN+rVV10 is usually too narrow, so it needn't be nearer the real one than the gap without.", "r²SCAN+rVV10 can choose the wrong magnetic order, or give one to a crystal that really has none."], "values": {"filled_shells": {"Cm 6d": {"electrons_per_atom": 1.8, "centre_eV": null, "lower_mark_eV": null, "upper_mark_eV": -1.0}, "Cm 5f": {"electrons_per_atom": 7.1, "centre_eV": -2.44, "lower_mark_eV": -2.7, "upper_mark_eV": -1.8}, "Se 4p": {"electrons_per_atom": 4.8, "centre_eV": -1.47, "lower_mark_eV": -2.7, "upper_mark_eV": -0.5}}, "shares_within_0.3_eV_of_the_valence_band_top_percent": {"Se 4p": 82, "Cm 5f": 12, "Cm 6d": 2, "the rest": 4}, "shares_within_0.3_eV_of_the_conduction_band_bottom_percent": {"Cm 6d": 55, "Cm 5f": 11, "Se 4p": 5, "the rest": 29}, "shares_of_the_highest_filled_state_percent": {"Se 4p": 84, "Cm 5f": 14, "the rest": 2}, "shares_of_the_lowest_empty_state_percent": {"Cm 6d": 62, "Se 4p": 4, "the rest": 34}}, "structure": {"cell": {"a": 4.308, "c": 25.478}, "sites": [["Fr", "3a", 0, 0, 0], ["Cm", "3b", 0, 0, 0.5], ["Se", "6c", 0, 0, 0.2285]], "relaxed_in": "r²SCAN+rVV10", "starting_structure": "a guess, made by putting other elements into another crystal's structure, with its cell estimated from like compounds, by learned potentials and a fit to DFT's volumes"}, "ground_state": {"method": "r²SCAN+rVV10", "program": "our DFT code", "energy_above_hull_meV_per_atom": 0, "magnetic_order": "antiferromagnetic"}, "notes_on_the_results": {"notes": ["Part of Cm 6d lies far down, among the s bands, which pull its lower mark down to −11.6 eV, and can pull its centre too, which comes out at −2.99 eV, so neither is given as a value."]}, "run_times": {"this_property": ["Our DFT code, r²SCAN+rVV10 single point with density of states (8 atoms, 144 k-points, 1,352-point k-mesh for the density of states, spin-polarised): 1.7 min on 16 vCPUs (Intel Xeon)."]}}